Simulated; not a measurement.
{"series": "Reactions with Si2H6 in the gas: silylation, by its Si–SiH3, at a precursor's CH3O", "what_changes": "the precursor, which may be a fragment of one or the product of its earlier exchanges, and may never have been made", "about": "These values are gathered from the members' own records, and the series may have further members that aren't given here. A pair of members is compared in the methods that have both. The methods disagree on it if two put it in opposite orders, each by more than any stated margin, and it's otherwise too close to tell if one is within that margin. Signs are counted likewise. A percentage is null where the mean size is within the margin. Agreement between methods doesn't show that they're right.", "quantities": [{"quantity": "the reaction's enthalpy at 298 K, in kJ/mol", "methods_and_checks": ["Single points in def2-TZVPD in PySCF, on ωB97X-D3(BJ) structures (or in a few cases ωB97X-V's) that the learned potential OrbMol-v2 proposed, with harmonic thermal terms. Each is one reaction of free molecules in the gas, which was listed by rule, and the pair may react faster in another way. Against measurements on small molecules, ωB97M-V missed three of our five marks. Its reaction enthalpies are off by 7 kJ/mol on average (8%) in 27 cases with no transition metal, which passed, and by 20 (24%) in 14 with one, which missed. Its 16 rates of abstraction are off threefold on average, which passed. Its 12 other rates are off twentyfold, and their changes between like cases by 106%, which missed. The worst are its only two of transition metals: Ti(NMe2)4 with NH3 is ten million times too slow, for no known reason, and Fe(CO)4 with H2, which changes spin, 20,000 times too fast. Its 20 activation energies are off by 7 kJ/mol (42%), which missed. In that order CCSD(T), which lacks that Ti case, is off by 6%, 16%, elevenfold, eightfold and 21%. Four more cases have no calculated rate. Nearly all the rates are of silanes and germanes, and none is of Mo, W, Ru, Rh or Ir, nor of an exchange between centres, a silylation, an addition to an oxo or a transfer of O."], "members": [{"member": "Hf(CH3O)4 + Si2H6 → Hf(CH3O)3(SiH3) + SiH3OCH3", "ωB97M-V": 65.7, "PW6B95-D3(BJ)": 69.6, "PBE0-D3(BJ)": 71.3, "r²SCAN-D4": 72.4}, {"member": "Nb(CH3O)5 + Si2H6 → Nb(CH3O)4(SiH3) + SiH3OCH3", "ωB97M-V": 21.1, "PW6B95-D3(BJ)": 22.8, "PBE0-D3(BJ)": 27.9, "r²SCAN-D4": 35.5}, {"member": "Si(OCH3)4 + Si2H6 → CH3OSi(OCH3)(SiH3)OCH3 + SiH3OCH3", "ωB97M-V": 46.8, "PW6B95-D3(BJ)": 45.6, "PBE0-D3(BJ)": 46.4, "r²SCAN-D4": 48.6}, {"member": "Ta(CH3O)5 + Si2H6 → Ta(CH3O)4(SiH3) + SiH3OCH3", "ωB97M-V": 35.5, "PW6B95-D3(BJ)": 35.6, "PBE0-D3(BJ)": 39.6, "r²SCAN-D4": 44.9}], "agreement": {"margin": 4.0, "all methods": {"on_each_member's_sign": {"agree": 4, "disagree": 0}, "on_each_pair's_order": {"agree": 5, "disagree": 0, "too_close_to_tell": 1}}, "PW6B95-D3(BJ) against ωB97M-V": {"on_each_member's_sign": {"agree": 4, "disagree": 0}, "on_each_pair's_order": {"agree": 6, "disagree": 0}, "mean_difference": 1.12, "mean_absolute_difference_as_percent_of_the_mean_size": 4.1, "mean_absolute_difference_in_changes_between_members_as_percent_of_their_mean_size": 11.6}, "PBE0-D3(BJ) against ωB97M-V": {"on_each_member's_sign": {"agree": 4, "disagree": 0}, "on_each_pair's_order": {"agree": 6, "disagree": 0}, "mean_difference": 4.02, "mean_absolute_difference_as_percent_of_the_mean_size": 10.0, "mean_absolute_difference_in_changes_between_members_as_percent_of_their_mean_size": 15.9}, "r²SCAN-D4 against ωB97M-V": {"on_each_member's_sign": {"agree": 4, "disagree": 0}, "on_each_pair's_order": {"agree": 5, "disagree": 0, "too_close_to_tell": 1}, "mean_difference": 8.08, "mean_absolute_difference_as_percent_of_the_mean_size": 19.1, "mean_absolute_difference_in_changes_between_members_as_percent_of_their_mean_size": 27.9}}}, {"quantity": "the enthalpy of the fastest path's highest saddle over the free reactants at 298 K, in kJ/mol", "methods_and_checks": ["Single points in def2-TZVPD in PySCF, on ωB97X-D3(BJ) structures (or in a few cases ωB97X-V's) that the learned potential OrbMol-v2 proposed, with harmonic thermal terms. Each is one reaction of free molecules in the gas, which was listed by rule, and the pair may react faster in another way. Against measurements on small molecules, ωB97M-V missed three of our five marks. Its reaction enthalpies are off by 7 kJ/mol on average (8%) in 27 cases with no transition metal, which passed, and by 20 (24%) in 14 with one, which missed. Its 16 rates of abstraction are off threefold on average, which passed. Its 12 other rates are off twentyfold, and their changes between like cases by 106%, which missed. The worst are its only two of transition metals: Ti(NMe2)4 with NH3 is ten million times too slow, for no known reason, and Fe(CO)4 with H2, which changes spin, 20,000 times too fast. Its 20 activation energies are off by 7 kJ/mol (42%), which missed. In that order CCSD(T), which lacks that Ti case, is off by 6%, 16%, elevenfold, eightfold and 21%. Four more cases have no calculated rate. Nearly all the rates are of silanes and germanes, and none is of Mo, W, Ru, Rh or Ir, nor of an exchange between centres, a silylation, an addition to an oxo or a transfer of O."], "members": [{"member": "Hf(CH3O)4 + Si2H6 → Hf(CH3O)3(SiH3) + SiH3OCH3", "ωB97M-V": 76.5, "PW6B95-D3(BJ)": 70.1, "PBE0-D3(BJ)": 73.2, "r²SCAN-D4": 71.5}, {"member": "Nb(CH3O)5 + Si2H6 → Nb(CH3O)4(SiH3) + SiH3OCH3", "ωB97M-V": 74.1, "PW6B95-D3(BJ)": 63.5, "PBE0-D3(BJ)": 72.3, "r²SCAN-D4": 74.2}, {"member": "Si(OCH3)4 + Si2H6 → CH3OSi(OCH3)(SiH3)OCH3 + SiH3OCH3", "ωB97M-V": 175.0, "PW6B95-D3(BJ)": 164.3, "PBE0-D3(BJ)": 169.6, "r²SCAN-D4": 173.8}, {"member": "Ta(CH3O)5 + Si2H6 → Ta(CH3O)4(SiH3) + SiH3OCH3", "ωB97M-V": 75.1, "PW6B95-D3(BJ)": 65.5, "PBE0-D3(BJ)": 73.7, "r²SCAN-D4": 75.4}], "agreement": {"margin": 4.0, "all methods": {"on_each_member's_sign": {"agree": 4, "disagree": 0}, "on_each_pair's_order": {"agree": 3, "disagree": 0, "too_close_to_tell": 3}}, "PW6B95-D3(BJ) against ωB97M-V": {"on_each_member's_sign": {"agree": 4, "disagree": 0}, "on_each_pair's_order": {"agree": 3, "disagree": 0, "too_close_to_tell": 3}, "mean_difference": -9.32, "mean_absolute_difference_as_percent_of_the_mean_size": 9.3, "mean_absolute_difference_in_changes_between_members_as_percent_of_their_mean_size": 4.6}, "PBE0-D3(BJ) against ωB97M-V": {"on_each_member's_sign": {"agree": 4, "disagree": 0}, "on_each_pair's_order": {"agree": 3, "disagree": 0, "too_close_to_tell": 3}, "mean_difference": -2.97, "mean_absolute_difference_as_percent_of_the_mean_size": 3.0, "mean_absolute_difference_in_changes_between_members_as_percent_of_their_mean_size": 4.4}, "r²SCAN-D4 against ωB97M-V": {"on_each_member's_sign": {"agree": 4, "disagree": 0}, "on_each_pair's_order": {"agree": 3, "disagree": 0, "too_close_to_tell": 3}, "mean_difference": -1.45, "mean_absolute_difference_as_percent_of_the_mean_size": 1.6, "mean_absolute_difference_in_changes_between_members_as_percent_of_their_mean_size": 5.7}}}]}